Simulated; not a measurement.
{"capacitor": "A film of wurtzite Al₀.₆₇Sc₀.₃₃N (0001), 8 cation planes thick, at the polar bulk's lattice, between Ru(0001) electrodes, polarised upwards, with one N moved from the film's outermost layer into the electrode at the bottom face", "model": "It's a periodic stack at 0 K, which starts as one domain with abrupt, coherent interfaces, though the search may move their outermost anions. One slab of the electrode joins the film's top to the next image's bottom, which shorts the capacitor. The cell's area is 82.9 Å², each plane has 9 of the film's cations, and the electrodes are strained onto it. The alloy is one ordered arrangement, with the same composition in every layer, and its rarer cations in zigzag chains of neighbours across the film, so its gap can differ from a random alloy's. Unless a change is named, the film starts stoichiometric, in whole bilayers. Polarisation is counted from the flat, layered form's, so it points to the metal-polar face.", "method": "Plane-wave PAW DFT in VASP 6.6.1 at 520 eV, with 2 irreducible k-points, Gaussian smearing of 0.15 eV and no spin. For each face the learned potential PET-MAD proposed structures, from a basin-hopping search of the registry and the outermost atoms' places, at one orientation of the electrode. Where it found several low ones, they were ranked by three DFT steps each, in a film of 6 cation planes whose middle was held as in the bulk. The whole stack's atoms and its third cell vector were then relaxed in r²SCAN+rVV10, with PET-MAD proposing the steps. Every other method is a single point on that structure. In that relaxed stack PET-MAD tried 9 anions to take and 24 places for the atom. After three DFT steps its best starts had 0.00 eV and 0.18 eV over the one that was relaxed in r²SCAN+rVV10, as a neutral cell. The defect repeats every 83 Å² (1.2×10¹⁴ cm⁻²), with its nearest image 9.8 Å away. A defect can trade electrons with the electrodes, and a charged one is then a sheet of charge, which can cost more than a dilute one would. No atom enters or leaves the cell. Where atoms took each other's sites, the defect is given where it ended. The emptied site is carried with the cation planes beside it. The bands' shifts are those of the electrostatic potential at the cations. A barrier is the distance from the Fermi level to the film's band edge, extrapolated to its outermost cations along the straight line of the electrostatic potential at its middle's atoms, whose slope is the field. In a polar (001) fluorite that line is fitted with a tail from each face, which falls to 31% a plane, so its field is the one that the middle would have without the faces' distortions. r²SCAN+rVV10's edges are those of a crystal that repeats the film's middle, on a Γ-centred mesh and without spin–orbit coupling. A layer's offset is null where it lacks a fifth or more of the bulk's anions.", "known_errors": "These energies have no measured values to be checked against. Faces of nearly the same energy can have very different barriers, and the search can miss a lower one. Between HfO₂, Hf₀.₅Zr₀.₅O₂ and ZrO₂ on one electrode, beyond the usual shift between those films, 30% of the barriers differed by over 0.25 eV (14% of their mean), and the worst by 2.5 eV, which can reverse the change on switching. So such a difference may come from the face that was found, and not from the film or electrode.", "numerical_checks": "The relaxation took 4 DFT points, and left a largest force of 0.018 eV/Å. A single point with spin ended with no moment over 0.05 µB.", "the_film's_bulk": {"lattice": "stress-free", "atoms_in_its_cell": 12, "that_cell's_r²SCAN+rVV10_edges_A": [5.636, 5.657, 4.96], "angles_deg": [90.0, 90.0, 119.9], "gaps_eV": {"r²SCAN+rVV10": 3.28, "PBEsol": 2.8, "LDA": 2.75, "RPBE": 2.94, "TASK": 3.93, "HSE06": 4.2}, "the_polar_phase's_r²SCAN+rVV10_polarisation_across_the_film_uC_per_cm2": 106.3, "its_PBEsol_optical_permittivity": 5.7}, "the_electrodes": {"crystal": "hcp Ru", "face": "Ru(0001)", "r²SCAN+rVV10_bulk_a_b_c_A": [2.699, 2.699, 4.255], "principal_strains_to_fit_the_film_percent": [0.8, 0.3], "atomic_planes": 6, "atoms_in_its_first_plane": {"Ru": 13}}, "energy_to_make_it_eV": {"r²SCAN+rVV10": 3.24, "PBEsol": 2.77, "LDA": 2.73, "RPBE": 3.12, "the_methods_agree_in_sign": "yes", "PBEsol_on_a_finer_k-mesh": 2.76}, "without_the_defect": {"outcome": "It stays polar, with 102% of the bulk's polarisation across its middle.", "r²SCAN+rVV10_barriers_at_the_bottom_and_top_eV": {"for_electrons": [1.45, 1.74], "for_holes": [1.89, 1.6]}, "r²SCAN+rVV10_upward_field_MV_per_cm": 1.7}, "r²SCAN+rVV10_surroundings": {"the_emptied_site": {"height_above_the_bottom_cation_plane_A": -0.42, "its_nearest_atoms_before_A": "Al 1.84; Al 1.85; Sc 2.05; Ru 2.06; N 2.95; N 2.96; Al 2.98", "and_after_A": "Ru 1.61; Al 1.80; Al 1.82; Sc 2.02; N 2.81; N 2.82; Al 2.97"}, "the_moved_or_added_atom": {"height_above_the_bottom_cation_plane_A": -3.21, "its_nearest_atoms_A": "Ru 1.95; Ru 1.95; Ru 1.97; Ru 2.03; Ru 2.14; Ru 2.22", "Bader_charge_e": -0.99, "depth_past_the_electrode's_first_plane_of_metal_A": 0.74}, "electrons_that_the_electrode's_own_atoms_gain_at_the_bottom_and_top_by_Bader": [0.6, -0.01], "cation_planes_from_the_bottom": {"height_A": [0.0, 2.47, 4.95, 7.44, 9.93, 12.42, 14.89, 17.41], "cations'_offset_above_their_layer's_anions_A": [0.46, 0.5, 0.51, 0.52, 0.52, 0.51, 0.5, 0.55], "that_offset_in_the_bulk_A": [0.5, 0.5, 0.5, 0.5, 0.5, 0.5, 0.5, 0.5], "states_at_the_Fermi_level_per_eV_and_cation": [0.038, 0.0043, 0.00049, 0.00011, 0.00037, 0.0014, 0.014, 0.052], "cations'_mean_Bader_charge_e": [2.16, 2.23, 2.23, 2.23, 2.23, 2.23, 2.22, 2.12], "that_offset_without_the_defect_A": [0.51, 0.51, 0.51, 0.52, 0.52, 0.51, 0.51, 0.55], "the_defect's_shift_of_the_bands_against_the_Fermi_level_eV": [-0.1, 0.01, 0.05, 0.04, 0.02, 0.01, 0.0, 0.0]}}, "r²SCAN+rVV10_structure": {"formula": "Al48N72Sc24Ru78", "cell_A": [[0.0, 9.81, 0.0], [-8.455, 4.905, 0.0], [-1.843, 4.326, 32.99]], "only_these_atoms_are_printed": "those within 4.5 Å of the defect", "the_emptied_site_x_y_z_A": [-6.65, 11.57, -0.42], "atoms_x_y_z_A": "Ru -7.32 4.52 -6.72; Ru -0.83 7.54 -6.72; Ru -6.68 11.69 -6.70; Ru -2.35 7.19 -4.64; Ru -4.32 5.24 -4.63; Ru -6.19 13.20 -4.60; Ru -1.02 1.87 -4.59; Ru -0.40 9.10 -4.59; Ru -6.91 6.05 -4.58; Ru -5.60 10.56 -4.58; Ru -3.69 2.61 -4.56; Ru -8.21 11.26 -4.55; Ru -1.68 4.55 -4.55; Ru -7.59 8.71 -4.54; N -7.60 12.81 -3.21; Ru -5.29 6.42 -2.65; Ru -2.84 5.77 -2.63; Ru -3.46 8.29 -2.62; Ru -6.10 8.97 -2.55; Ru -1.50 10.28 -2.55; Ru -4.57 3.71 -2.50; Ru -7.98 7.15 -2.50; Ru -4.08 10.85 -2.48; Ru -0.91 7.62 -2.42; Ru -0.29 4.86 -2.39; Ru -7.09 4.61 -2.23; Ru -6.62 11.57 -2.03; N -6.63 8.02 -0.62; N -3.82 3.21 -0.54; N -1.15 7.91 -0.40; N -0.72 4.82 -0.18; N -3.67 9.83 -0.18; N -6.57 4.89 -0.13; Al -5.66 13.03 -0.06; Al -8.43 11.42 -0.03; Sc -0.20 9.75 -0.01; Al -2.84 1.70 0.02; Sc -5.73 9.83 0.02; Al -8.41 8.06 0.03; N -5.53 12.82 1.83; N -8.30 11.56 1.86; N -0.20 9.74 2.16; N -5.79 9.75 2.17; Sc -6.53 4.83 2.31; Sc -0.81 4.84 2.35; Sc -3.68 9.80 2.40; Al -3.76 3.20 2.49; Al -0.97 8.05 2.50; Al -6.57 11.45 2.55"}, "run_times": ["r²SCAN+rVV10 relaxation of the film's bulk crystal in VASP (12 atoms): 1,844 s on 32 vCPUs (AMD EPYC).", "r²SCAN+rVV10, PBEsol, LDA, RPBE, TASK band edges of the film's bulk crystal in VASP (12 atoms): 82 s on 32 vCPUs (Intel Xeon).", "HSE06 band edges of the film's bulk crystal in VASP (12 atoms): 927 s on 32 vCPUs (AMD EPYC).", "r²SCAN+rVV10 Berry phases and PBEsol optical permittivity of the film's bulk crystal in VASP (12 atoms): 672 s on 32 vCPUs (AMD EPYC).", "r²SCAN+rVV10 relaxation of an electrode's bulk crystal in VASP (2 atoms): 217 s on 16 vCPUs (AMD EPYC).", "search for an interface's structure with the learned potential PET-MAD, 2 runs (150 atoms): 624 to 887 s each on 32 vCPUs (Intel Xeon).", "first relaxation of a capacitor with the learned potential PET-MAD, 4 runs (186 to 222 atoms): 15 to 21 s each on 8 vCPUs (AMD EPYC, Intel Xeon).", "r²SCAN+rVV10 relaxation of a capacitor in VASP, with steps from PET-MAD, 6 runs (186 to 222 atoms): 2,527 to 7,104 s each on 32 vCPUs (AMD EPYC).", "search for a defect's site with the learned potential PET-MAD (222 atoms): 321 s on 32 vCPUs (AMD EPYC).", "r²SCAN+rVV10 single point of a capacitor in VASP, with Bader charges by critic2, 2 runs (222 atoms): 2,058 to 2,142 s each on 32 vCPUs (AMD EPYC, Intel Xeon).", "PBEsol, LDA, RPBE single points of a capacitor in VASP, 2 runs (222 atoms): 2,352 to 2,717 s each on 32 vCPUs (AMD EPYC).", "PBEsol single point of a capacitor in VASP, 2 runs (222 atoms): 1,853 to 3,032 s each on 32 vCPUs (AMD EPYC, Intel Xeon).", "r²SCAN+rVV10 single point of a capacitor with spin in VASP, 2 runs (222 atoms): 4,438 to 4,831 s each on 32 vCPUs (AMD EPYC, Intel Xeon).", "TASK single point of a capacitor in VASP (222 atoms): 1,996 s on 32 vCPUs (Intel Xeon).", "r²SCAN+rVV10 band edges and Berry phase of a crystal that repeats the film's middle in VASP (12 atoms): 115 s on 32 vCPUs (AMD EPYC)."]}